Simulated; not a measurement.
{"property": "how strain changes a point defect's energies", "host": "rock-salt MgO", "formula": "MgO", "defect": "an interstitial O", "symbol": "O_i", "method": "Plane-wave PAW DFT, in a supercell of 160 sites with one k-point away from Γ, Gaussian smearing of 0.01 eV and no symmetry, at 0 K and without vibrations, dispersion or spin–orbit coupling. Each charge starts from its own lowest site, structure and spin, which a search of many sites, rebonded shapes and random moves had found in r²SCAN and HSE06, without strain. HSE06 relaxed the atoms to 0.005 eV/Å without strain, and to 0.01 at each strain of the series. DD-r²SCAN and r²SCAN each moved the atoms again, without strain. Each method has its own lattice and elastic constants, and its cutoff's middle is 510 eV in HSE06, 570 eV in DD-r²SCAN and 570 eV in r²SCAN. DD-r²SCAN is a dielectric-dependent global hybrid on r²SCAN, whose 33.3% of exact exchange is the inverse of r²SCAN's optical permittivity. G₀W₀ gives only the slope of the host's gap, on r²SCAN's orbitals and lattice and among 6×6×6 k-points. Each relaxed cell was searched for lower electronic states, with an open shell's net spin held. A strained one starts from the unstrained structure and magnetic order, so another form may come lower under strain. Dipoles come from the stress less the perfect supercell's, averaged over the defect's own symmetry. Charged formation energies have Kumagai and Oba's correction, with r²SCAN's static permittivity and its slope in the strain. Their dipoles take the band edge's own slope, in place of the program's estimated offset.", "known_error": "Against measurements, and as a share of their mean size, HSE06 missed the volumes of 12 dopants in Si, Ge, GaAs and diamond by 20% on average, the pressure shifts of 16 levels in Si, Ge, GaAs and InP by 19%, and the traceless dipoles of 6 defects in Si and diamond by 26%, with every clear sign right. Most of those levels' shifts are largely the band's own. No other host was checked, and so no oxide or nitride.", "definitions": "Strain and stress are positive in tension. The conventional cell's a lies along x and its b in the plane of x and y, and tensors are listed as xx, yy, zz, yz, xz and xy. The elastic dipole is minus the formation energy's slope in the strain, with the atoms' chemical potentials fixed. The relaxation volume is that energy's slope in the pressure, where 1 Å³ is 6.24 meV/GPa. It's the crystal's change of volume at a fixed number of sites. An atom's listed neighbours are only its nearest, and may leave out bonds that are over about a tenth longer. A charged defect's values depend on where its electrons go, and have the Fermi level tied to the valence band's top unless they name the conduction band. Where a strain splits either edge, dipoles and slopes take its mean, while the series takes the highest valence state and the lowest conduction one. Under biaxial strain the crystal is a film on the named plane with a free face, and under uniaxial stress a bar along the named direction with free sides, both by linear elasticity. Slopes are for the printed orientation under each equivalent plane or direction. The series takes at each sign the one that lowers the energy most, as if the defect could turn. Each charge is oriented and turned by itself, so the difference of two charges' printed slopes needn't be a level's.", "notes": ["All the methods share a supercell and k-point that needn't have the host's symmetry. Where an unpaired electron has nearly equal orbitals to choose from, that can pick one or turn the dipole.", "At a biaxial strain of +1% in HSE06, the charge -2 may have changed its form, as its energy is 18 meV lower than the stresses account for."], "host_crystal": {"space_group": "Fm-3m", "a_b_c_Å": {"HSE06": [4.202, 4.202, 4.202], "DD-r²SCAN": [4.166, 4.166, 4.166], "r²SCAN": [4.204, 4.204, 4.204]}, "volume_per_atom_Å3": {"HSE06": 9.27, "DD-r²SCAN": 9.04, "r²SCAN": 9.29}, "bulk_modulus_GPa": {"HSE06": 167, "DD-r²SCAN": 181, "r²SCAN": 167}, "elastic_constants_in_HSE06_GPa": {"C11": 306, "C12": 97, "C44": 155}, "band_gap_eV": {"HSE06": 6.55, "DD-r²SCAN": 8.94, "r²SCAN": 5.69}, "gap_under_pressure_meV_per_GPa": {"HSE06": 64.5, "DD-r²SCAN": 64.7, "r²SCAN": 61.2, "G₀W₀": 73.0}, "dipole_to_add_per_unit_charge_for_the_conduction_band_in_HSE06_eV": [10.8, 10.8, 10.8, 0.0, 0.0, 0.0]}, "states": [{"charge": 1, "net_spin_μB": 1, "structure_in_HSE06": {"point_group_within_0.04_Å": "2/m", "in_words": "One O has 1 O at 1.30 Å, 2 Mg at 1.95 to 1.96 Å and 1 Mg at 2.12 Å, and lies 0.65 Å from a site of O, which in the perfect crystal has 6 neighbours at a mean 2.10 Å. A second has the same distances. The largest moments, in μB, are 0.36 on O and 0.36 on O.", "nearest_atoms_Å": ["O -0.43 0.43 0.23", "O 0.43 -0.43 -0.23", "Mg -0.01 -2.32 -0.01", "Mg -2.32 -0.01 0.01", "Mg 0.01 2.32 0.01", "Mg 2.32 0.01 -0.01", "Mg 0.01 -0.01 -2.27", "Mg -0.01 0.01 2.27"]}, "Bader_charges_and_volumes_in_HSE06": "O -0.58 e and 9.2 Å³; O -0.58 e and 9.2 Å³; the perfect host's Mg +1.74 e and 4.5 Å³; the perfect host's O -1.74 e and 14.1 Å³", "elastic_dipole_eV": {"HSE06": [14.9, 14.9, 12.3, 2.1, -2.1, -1.2], "DD-r²SCAN": [16.2, 16.2, 12.0, 1.8, -1.8, -1.8], "r²SCAN": [14.7, 14.7, 13.0, 2.6, -2.6, -0.6]}, "relaxation_volume_Å3": {"HSE06": 13.5, "DD-r²SCAN": 13.1, "r²SCAN": 13.6}, "relaxation_volume_with_the_Fermi_level_at_the_conduction_band_Å3": {"HSE06": 23.8, "DD-r²SCAN": 23.5, "r²SCAN": 23.4}, "slopes_of_the_formation_energy": {"meV_per_%_of_biaxial_strain": {"(0 0 1)": {"HSE06": -220, "DD-r²SCAN": -252, "r²SCAN": -214}, "(0 1 0), (1 0 0)": {"HSE06": -177, "DD-r²SCAN": -185, "r²SCAN": -187}}, "meV_per_%_of_strain_under_uniaxial_stress": {"[1 1 0]": {"HSE06": -92, "DD-r²SCAN": -99, "r²SCAN": -95}, "[1 -1 0]": {"HSE06": -117, "DD-r²SCAN": -137, "r²SCAN": -108}, "[1 0 -1], [0 1 1]": {"HSE06": -106, "DD-r²SCAN": -106, "r²SCAN": -116}, "[1 0 1], [0 1 -1]": {"HSE06": -63, "DD-r²SCAN": -68, "r²SCAN": -61}}}}, {"charge": 0, "net_spin_μB": 0, "structure_in_HSE06": {"point_group_within_0.1_Å": "-3m", "in_words": "One O has 1 O at 1.40 Å and 3 Mg at 1.92 to 1.93 Å, and lies 0.70 Å from a site of O, which in the perfect crystal has 6 neighbours at a mean 2.10 Å. A second has the same distances.", "nearest_atoms_Å": ["O -0.40 0.40 0.40", "O 0.40 -0.40 -0.40", "Mg 0.02 -0.02 -2.25", "Mg 0.02 -2.25 -0.02", "Mg -2.25 0.02 0.02", "Mg -0.02 0.02 2.25", "Mg -0.02 2.25 0.02", "Mg 2.25 -0.02 -0.01"]}, "Bader_charges_and_volumes_in_HSE06": "O -0.90 e and 9.8 Å³; O -0.90 e and 9.7 Å³", "elastic_dipole_eV": {"HSE06": [14.3, 14.3, 14.3, 3.5, -3.5, -3.5], "DD-r²SCAN": [15.0, 15.0, 15.0, 3.8, -3.8, -3.8], "r²SCAN": [14.5, 14.5, 14.5, 3.5, -3.5, -3.5]}, "relaxation_volume_Å3": {"HSE06": 13.7, "DD-r²SCAN": 13.3, "r²SCAN": 13.9}, "slopes_of_the_formation_energy": {"meV_per_%_of_biaxial_strain": {"(0 0 1), (0 1 0), (1 0 0)": {"HSE06": -195, "DD-r²SCAN": -211, "r²SCAN": -201}}, "meV_per_%_of_strain_under_uniaxial_stress": {"[1 1 0], [1 0 1], [0 1 -1]": {"HSE06": -56, "DD-r²SCAN": -59, "r²SCAN": -58}, "[1 -1 0], [1 0 -1], [0 1 1]": {"HSE06": -130, "DD-r²SCAN": -139, "r²SCAN": -132}}}}, {"charge": -2, "net_spin_μB": 0, "structure_in_HSE06": {"point_group_within_0.1_Å": "-43m", "in_words": "One O lies between the sites, with 4 Mg at 1.83 Å. The host's other largest moves are O by 0.49 Å, O by 0.49 Å, O by 0.49 Å and O by 0.49 Å.", "nearest_atoms_Å": ["O 0.00 0.00 0.00", "Mg 1.06 -1.05 -1.06", "Mg -1.06 1.05 -1.06", "Mg -1.06 -1.05 1.06", "Mg 1.06 1.05 1.06", "O 1.34 -1.33 1.33", "O -1.33 1.33 1.34", "O -1.34 -1.33 -1.33", "O 1.34 1.33 -1.34"]}, "Bader_charges_and_volumes_in_HSE06": "O -1.67 e and 11.2 Å³", "elastic_dipole_eV": {"HSE06": [30.0, 30.0, 30.0, 0.0, 0.0, 0.0], "DD-r²SCAN": [31.5, 31.5, 31.5, 0.0, 0.0, 0.0], "r²SCAN": [29.7, 29.7, 29.7, 0.0, 0.0, 0.0]}, "relaxation_volume_Å3": {"HSE06": 28.8, "DD-r²SCAN": 28.0, "r²SCAN": 28.5}, "relaxation_volume_with_the_Fermi_level_at_the_conduction_band_Å3": {"HSE06": 8.1, "DD-r²SCAN": 7.2, "r²SCAN": 8.9}, "slopes_of_the_formation_energy": {"meV_per_%_of_biaxial_strain": {"(0 0 1), (0 1 0), (1 0 0)": {"HSE06": -408, "DD-r²SCAN": -442, "r²SCAN": -412}}, "meV_per_%_of_strain_under_uniaxial_stress": {"[1 1 0], [1 -1 0], [1 0 -1], [0 1 1], [1 0 1], [0 1 -1]": {"HSE06": -195, "DD-r²SCAN": -207, "r²SCAN": -196}}}}], "levels": [{"transition": "(+1/0)", "above_the_valence_band_eV": {"HSE06": 0.57, "DD-r²SCAN": 1.51, "r²SCAN": 0.09}, "growth_of_its_distance_from_the_valence_band_meV_per_GPa": {"HSE06": 2, "DD-r²SCAN": 1, "r²SCAN": 2}, "growth_of_its_distance_from_the_conduction_band_meV_per_GPa": {"HSE06": 63, "DD-r²SCAN": 63, "r²SCAN": 59}}, {"transition": "(0/-2)", "above_the_valence_band_eV": {"HSE06": 4.97, "DD-r²SCAN": 6.23, "r²SCAN": 4.14}, "growth_of_its_distance_from_the_valence_band_meV_per_GPa": {"HSE06": 47, "DD-r²SCAN": 46, "r²SCAN": 46}, "growth_of_its_distance_from_the_conduction_band_meV_per_GPa": {"HSE06": 18, "DD-r²SCAN": 19, "r²SCAN": 15}}], "agreement_of_the_methods": "Each of the defect's volumes and slopes has 3 methods. Of the 19 that aren't close to zero, they agree on every sign, and their range is a median 7% of the largest size. They agree on the order of the charges' volumes.", "series_in_HSE06": {"hydrostatic_pressure": {"volume_change_%": [-1.5, 0.0, 1.5], "pressure_GPa": [2.59, 0.0, -2.42], "band_gap_eV": [6.718, 6.554, 6.395], "charge_+1": {"change_in_formation_energy_meV": [213, 0, -206], "the_same_at_the_conduction_band_meV": [376, 0, -365], "mean_distance_from_O_to_its_1_nearest_O_Å": [1.301, 1.303, 1.304]}, "charge_0": {"change_in_formation_energy_meV": [219, 0, -211], "mean_distance_from_O_to_its_1_nearest_O_Å": [1.393, 1.397, 1.4]}, "charge_-2": {"change_in_formation_energy_meV": [454, 0, -444], "mean_distance_from_O_to_its_4_nearest_Mg_Å": [1.824, 1.831, 1.838]}, "(+1/0)_above_the_valence_band_eV": [0.576, 0.57, 0.565], "(0/-2)_above_the_valence_band_eV": [5.084, 4.967, 4.851]}, "biaxial_strain_on_(0 0 1)_unless_another_is_named": {"strain_%": [-2.0, -1.0, 0.0, 1.0, 2.0], "stress_GPa": [-7.76, -3.63, 0.0, 3.2, 6.02], "volume_change_per_unit_strain": 1.36, "band_gap_eV": [6.792, 6.671, 6.554, 6.392, 6.232], "rise_of_the_valence_top_beyond_its_mean_slope_meV": [51, 29, 0, 15, 28], "charge_+1": {"plane": ["(0 1 0)", "(0 1 0)", null, "(0 0 1)", "(0 0 1)"], "change_in_formation_energy_meV": [412, 209, 0, -200, -394], "the_same_at_the_conduction_band_meV": [649, 325, 0, -363, -716], "mean_distance_from_O_to_its_1_nearest_O_Å": [1.301, 1.302, 1.303, 1.305, 1.308]}, "charge_0": {"change_in_formation_energy_meV": [388, 196, 0, -194, -383], "mean_distance_from_O_to_its_1_nearest_O_Å": [1.392, 1.394, 1.397, 1.401, 1.406]}, "charge_-2": {"change_in_formation_energy_meV": [355, 238, 0, -526, -1131], "mean_distance_from_O_to_its_4_nearest_Mg_Å": [1.831, 1.829, 1.831, 1.844, 1.858]}, "(+1/0)_above_the_valence_band_eV": [0.546, 0.557, 0.57, 0.576, 0.581], "(0/-2)_above_the_valence_band_eV": [4.95, 4.988, 4.967, 4.801, 4.593]}, "uniaxial_stress_along_[1 1 0]_unless_another_is_named": {"strain_%": [-1.0, 0.0, 1.0], "stress_GPa": [-3.36, 0.0, 3.15], "volume_change_per_unit_strain": 0.65, "band_gap_eV": [6.59, 6.554, 6.438], "rise_of_the_valence_top_beyond_its_mean_slope_meV": [33, 0, 45], "charge_+1": {"direction": ["[1 0 1]", null, "[1 -1 0]"], "change_in_formation_energy_meV": [91, 0, -72], "the_same_at_the_conduction_band_meV": [127, 0, -189], "mean_distance_from_O_to_its_1_nearest_O_Å": [1.303, 1.303, 1.302]}, "charge_0": {"direction": ["[1 1 0]", null, "[1 -1 0]"], "change_in_formation_energy_meV": [56, 0, -128], "mean_distance_from_O_to_its_1_nearest_O_Å": [1.395, 1.397, 1.398]}, "charge_-2": {"change_in_formation_energy_meV": [97, 0, -309], "mean_distance_from_O_to_its_4_nearest_Mg_Å": [1.829, 1.831, 1.836]}, "(+1/0)_above_the_valence_band_eV": [0.534, 0.57, 0.514], "(0/-2)_above_the_valence_band_eV": [4.988, 4.967, 4.876]}}, "run_times": ["HSE06 relaxation and search for lower states of the perfect supercell, in the DFT code (160 atoms): 27 s on one H100.", "HSE06 relaxation and search for lower states, in the DFT code, 4 runs (161 atoms): 27 to 36 s each on one H200.", "HSE06 relaxations and searches for lower states under strain of the perfect supercell, in the DFT code (160 atoms): 40 s on one H100.", "HSE06 relaxations and searches for lower states under strain of the perfect supercell, in the DFT code, 5 runs (160 atoms): 38 to 82 s each on one H200.", "HSE06 relaxations and searches for lower states under strain, in the DFT code, 3 runs (161 atoms): 149 to 184 s each on one H200.", "DD-r²SCAN relaxation and search for lower states of the perfect supercell, in the DFT code (160 atoms): 33 s on one H200.", "DD-r²SCAN relaxation and search for lower states, in the DFT code, 3 runs (161 atoms): 35 to 55 s each on one H200.", "r²SCAN relaxation and search for lower states of the perfect supercell, in the DFT code (160 atoms): 104 s on 8 vCPUs (AMD EPYC).", "r²SCAN relaxation and search for lower states, in the DFT code, 3 runs (161 atoms): 149 to 478 s each on 8 vCPUs (AMD EPYC)."]}